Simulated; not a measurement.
{"series": "Single impacts of Ar at 50 eV on β-Si₃N₄(0001) with 6.0 NH₂ and 6.0 NH per nm², after 4.0 exchanges per nm² of NH₂ for F, along the normal", "what_changes": "the aim", "about": "These values are gathered from the members' own records, and the series may have further members that aren't given here. A pair of members is compared in the methods that have both. The methods disagree on it if two put it in opposite orders, each by more than any stated margin, and it's otherwise too close to tell if one is within that margin. Signs are counted likewise. A percentage is null where the mean size is within the margin. Agreement between methods doesn't show that they're right.", "quantities": [{"quantity": "the projectile's greatest depth beneath the host's highest atom, in Å", "methods_and_checks": ["Each value is from one trajectory of a neutral atom into a slab at rest, by Born–Oppenheimer dynamics in VASP in the functional that is named. It hasn't been checked against measurements."], "members": [{"member": "a point 0.1 Å from the highest Si atom", "note": "Its own record lists a doubt.", "r²SCAN": 0.43}, {"member": "point 1 of an evenly scattered sequence", "note": "Its own record lists a doubt.", "r²SCAN": 2.83}]}, {"quantity": "the greatest kinetic energy of any of the slab's atoms, in eV", "methods_and_checks": ["Each value is from one trajectory of a neutral atom into a slab at rest, by Born–Oppenheimer dynamics in VASP in the functional that is named. It hasn't been checked against measurements."], "members": [{"member": "a point 0.1 Å from the highest Si atom", "note": "Its own record lists a doubt.", "r²SCAN": 11.25}, {"member": "point 1 of an evenly scattered sequence", "note": "Its own record lists a doubt.", "r²SCAN": 8.92}]}, {"quantity": "the potential energy at the step with the greatest force on the projectile, in eV", "methods_and_checks": ["Single points in VASP on structures from one r²SCAN trajectory for each member, counted from the slab at rest and the projectile far away. All the methods share those structures, and what an impact leaves is partly chance, so their agreement doesn't make a jump between members a trend. No such energy has been checked against a measurement."], "members": [{"member": "a point 0.1 Å from the highest Si atom", "note": "Its own record lists a doubt.", "r²SCAN": 22.8, "r²SCAN+rVV10": 22.58, "PBEsol": 21.54, "RPBE": 23.49}, {"member": "point 1 of an evenly scattered sequence", "note": "Its own record lists a doubt.", "r²SCAN": 20.6, "r²SCAN+rVV10": 20.41, "PBEsol": 19.72, "RPBE": 21.25}], "agreement": {"margin": 0.2, "all methods": {"on_each_member's_sign": {"agree": 2, "disagree": 0}, "on_each_pair's_order": {"agree": 1, "disagree": 0}}, "r²SCAN+rVV10 against r²SCAN": {"on_each_member's_sign": {"agree": 2, "disagree": 0}, "on_each_pair's_order": {"agree": 1, "disagree": 0}, "mean_difference": -0.205, "mean_absolute_difference_as_percent_of_the_mean_size": 0.9, "mean_absolute_difference_in_changes_between_members_as_percent_of_their_mean_size": 1.4}, "PBEsol against r²SCAN": {"on_each_member's_sign": {"agree": 2, "disagree": 0}, "on_each_pair's_order": {"agree": 1, "disagree": 0}, "mean_difference": -1.07, "mean_absolute_difference_as_percent_of_the_mean_size": 4.9, "mean_absolute_difference_in_changes_between_members_as_percent_of_their_mean_size": 17.3}, "RPBE against r²SCAN": {"on_each_member's_sign": {"agree": 2, "disagree": 0}, "on_each_pair's_order": {"agree": 1, "disagree": 0}, "mean_difference": 0.67, "mean_absolute_difference_as_percent_of_the_mean_size": 3.1, "mean_absolute_difference_in_changes_between_members_as_percent_of_their_mean_size": 1.8}}}, {"quantity": "the lasting energy of the relaxed slab and of all that left it, in eV", "methods_and_checks": ["Single points in VASP on structures from one r²SCAN trajectory for each member, counted from the slab at rest and the projectile far away. All the methods share those structures, and what an impact leaves is partly chance, so their agreement doesn't make a jump between members a trend. No such energy has been checked against a measurement. The periodic cells are small, which can change what leaves and the damage. Such cells were tested against much larger ones with Ar, on a learned potential. Where either cell lost an atom off its top, both lost as many in about 70%. The counts of broken bonds differed by 28% of their mean. Bonds are judged by distance."], "members": [{"member": "a point 0.1 Å from the highest Si atom", "note": "Its own record lists a doubt.", "r²SCAN": 6.24, "r²SCAN+rVV10": 6.27, "PBEsol": 5.88, "RPBE": 5.78}, {"member": "point 1 of an evenly scattered sequence", "note": "Its own record lists a doubt.", "r²SCAN": 10.37, "r²SCAN+rVV10": 10.33, "PBEsol": 9.55, "RPBE": 9.12}], "agreement": {"margin": 0.3, "all methods": {"on_each_member's_sign": {"agree": 2, "disagree": 0}, "on_each_pair's_order": {"agree": 1, "disagree": 0}}, "r²SCAN+rVV10 against r²SCAN": {"on_each_member's_sign": {"agree": 2, "disagree": 0}, "on_each_pair's_order": {"agree": 1, "disagree": 0}, "mean_difference": -0.005, "mean_absolute_difference_as_percent_of_the_mean_size": 0.4, "mean_absolute_difference_in_changes_between_members_as_percent_of_their_mean_size": 1.7}, "PBEsol against r²SCAN": {"on_each_member's_sign": {"agree": 2, "disagree": 0}, "on_each_pair's_order": {"agree": 1, "disagree": 0}, "mean_difference": -0.59, "mean_absolute_difference_as_percent_of_the_mean_size": 7.1, "mean_absolute_difference_in_changes_between_members_as_percent_of_their_mean_size": 11.1}, "RPBE against r²SCAN": {"on_each_member's_sign": {"agree": 2, "disagree": 0}, "on_each_pair's_order": {"agree": 1, "disagree": 0}, "mean_difference": -0.855, "mean_absolute_difference_as_percent_of_the_mean_size": 10.3, "mean_absolute_difference_in_changes_between_members_as_percent_of_their_mean_size": 19.1}}}]}